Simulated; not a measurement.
{"formula": "Fr8Br4Cl3", "space_group": "C2/m", "property": "Bader charges", "method": {"name": "r²SCAN+rVV10, with Bader's analysis of the density", "program": "our DFT code", "known_error": "In our tests on over 100 crystals, our DFT code's and VASP's mean charges of an element differed by 0.01 e in the median, and by about 0.3 e at most, in perchlorates, where our DFT code's match a calculation with all the electrons."}, "notes": ["Sites are numbered by element in the order of the structure's list, and are given only where an element's atoms differ by 0.05 e or more.", "A Bader charge is not an oxidation state: in a salt it's usually smaller, and in an alloy it also counts how the atoms share the space.", "Our own script averages the atoms' charges, and gives any maximum of the density on a bond between two like atoms of a non-metal or metalloid to those atoms.", "Electrons between the atoms, as in an electride, count as an atom's unless the density has a maximum there.", "The values leave out spin–orbit coupling.", "The remaining notes are on the crystal's structure and ground state.", "Nearly all the compounds of Fr from which the hull is built are copies of like elements' compounds, so a missing competing phase is likelier than usual.", "Without a U, r²SCAN+rVV10 can turn an insulating oxide or halide with moments into a metal.", "r²SCAN+rVV10 can give a metal moments that are too large, or that the real one lacks, and can choose the wrong order."], "caution": "The crystal's structure or ground state is in some doubt; see the notes after the results.", "structure": {"cell": {"a": 14.499, "b": 14.497, "c": 10.26, "beta": 135.05}, "sites": [["Fr", "4g", 0, 0.2524, 0], ["Fr", "4h", 0, 0.2458, 0.5], ["Fr", "4i", 0.248, 0, 0.9911], ["Fr", "4i", 0.2481, 0, 0.5044], ["Br", "2a", 0, 0, 0], ["Br", "2d", 0, 0.5, 0.5], ["Br", "4e", 0.25, 0.25, 0], ["Cl", "2c", 0, 0, 0.5], ["Cl", "4f", 0.25, 0.25, 0.5]], "relaxed_in": "r²SCAN+rVV10", "starting_structure": "a guess, made by putting other elements into another crystal's structure, with its cell estimated from like compounds, by learned potentials and a fit to DFT's volumes"}, "values": {"mean_charges_e": {"Fr": 0.79, "Br": -0.85, "Cl": -0.88}, "charges_of_unlike_sites_e": {"Fr1": 0.77, "Fr2": 0.85, "Fr3": 0.76, "Fr4": 0.77}, "mean_basin_volumes_Å3": {"Fr": 50.1, "Br": 47.8, "Cl": 41.9}, "electrons_outside_the_atoms_per_formula_unit": 0.28}, "ground_state": {"method": "r²SCAN+rVV10", "program": "our DFT code", "energy_above_hull_meV_per_atom": 67, "magnetic_order": "ferromagnetic", "kind_of_order_is_decided_in_this_method": false}, "notes_on_the_results": {"notes": ["The density has maxima away from the nuclei, whose 0.28 electrons per formula unit belong to no atom.", "The basins leave out 6% of the cell, where the density is under 0.001 electrons per bohr³ or belongs to no atom.", "The remaining notes are on the crystal's structure and ground state.", "The magnetic order is undecided, since a rougher run with opposed spins, which are slight within the atomic spheres, ended near or below parallel spins and wasn't followed up."]}, "run_times": {"this_property": ["Our DFT code, r²SCAN+rVV10 single point with Bader charges (15 atoms, 5×5×5 k-mesh, spin-polarised): 2.1 min on 16 vCPUs (Intel Xeon)."]}}